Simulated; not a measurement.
{"formula": "FrBePO4", "space_group": "Pnma", "property": "orbital make-up of the electronic states", "method": {"name": "r²SCAN, with Löwdin's projections of the states", "program": "our DFT code", "known_error": "In our tests on 61 crystals, our DFT code and VASP agreed within 0.05 eV on a centre and 1 point on a share nine times in ten, but another choice of orbitals often changes a share by 10 to 60% of itself, and typically moves a centre by 0.1 eV, or by 0.3 for an early metal's d and 0.7 for a metal's p."}, "notes": ["Our DFT code projects the states on free atoms' orbitals, made orthogonal by Löwdin's method, and our own script averages over energy, so counts and shares are approximate.", "A shell's centre is the mean energy of the middle 80% of its filled states, over all its element's atoms, and its marks are the means around their 10% and 90% points. Its count includes its share of the bonds, so a formally empty shell has one too.", "What a shell has below the lowest energy that is counted, as in the 2s bands of N, O and F, is left out, so its count can be short.", "Energies are from the valence-band top, and states are counted down to −12 eV. A shell may have gaps between its marks, so its centre is a mean and needn't be a level. Weight in a distant band can pull a mark far out, and the centre too.", "The shares of the highest filled and the lowest empty state are means over any states that are degenerate with them. Those within 0.3 eV can differ, since a flatter band nearby can outweigh that state.", "The values leave out spin–orbit coupling.", "The remaining notes are on the crystal's structure and ground state.", "Nearly all the compounds of Fr from which the hull is built are copies of like elements' compounds, so a missing competing phase is likelier than usual.", "The gap in r²SCAN is typically 20 to 30% too narrow, by our tests."], "caution": "Some of these results are doubtful; see the notes after them.", "structure": {"cell": {"a": 8.905, "b": 5.177, "c": 8.858}, "sites": [["Fr", "4c", 0.0072, 0.25, 0.1914], ["Be", "4c", 0.3285, 0.25, 0.9099], ["P", "4c", 0.179, 0.25, 0.5853], ["O", "4c", 0.0089, 0.25, 0.6055], ["O", "4c", 0.2555, 0.25, 0.7399], ["O", "8d", 0.2298, 0.0083, 0.4978]], "relaxed_in": "r²SCAN", "starting_structure": "a guess, made by putting other elements into another crystal's structure, with its cell estimated from like compounds, by learned potentials and a fit to DFT's volumes"}, "values": {"filled_shells": {"P 3p": {"electrons_per_atom": 1.1, "centre_eV": -5.43, "lower_mark_eV": -6.7, "upper_mark_eV": -2.5}, "O 2p": {"electrons_per_atom": 5.1, "centre_eV": -2.88, "lower_mark_eV": -6.8, "upper_mark_eV": -0.5}}, "shares_within_0.3_eV_of_the_valence_band_top_percent": {"O 2p": 98, "the rest": 2}, "shares_within_0.3_eV_of_the_conduction_band_bottom_percent": {"O 2p": 2, "the rest": 98}, "shares_of_the_highest_filled_state_percent": {"O 2p": 99, "the rest": 1}, "shares_of_the_lowest_empty_state_percent": {"the rest": 100}}, "ground_state": {"method": "r²SCAN", "program": "our DFT code", "energy_above_hull_meV_per_atom": 0, "magnetic_order": "none"}, "notes_on_the_results": {"notes": ["The rest of the states lies in shells that aren't named, such as most elements' outer s, or in no orbital, as between the atoms. At the conduction-band bottom it is so large that the named shells are a poor description. Most metals' empty p shells aren't projected on, so their neighbours' counts and shares take in part of that weight."]}, "run_times": {"this_property": ["Our DFT code, r²SCAN single point with density of states (28 atoms, 45 k-points, 539-point k-mesh for the density of states): 67 s on 16 vCPUs (Intel Xeon)."]}}